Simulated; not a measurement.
{"title": "Electromigration barriers: the Si vacancy in Ti5Si3", "crystal": {"formula": "Ti5Si3", "structure": "Mn5Si3 type", "space group": "P6_3/mcm (193)", "r²SCAN conventional cell's edges in Å, and its angles": [7.444, 7.444, 5.112, 90.0, 90.0, 120.0]}, "method": "Plane-wave PAW DFT in our DFT code, in a periodic cell of 144 sites, at the perfect crystal's lattice at 0 K, with no spin–orbit coupling or zero-point energy. The learned potential PET-MAD proposed the starting structures, and gives none of the values. Structures and vibrations are r²SCAN's, without spin, with 0.25 eV of Gaussian smearing and k-points about 0.24 Å⁻¹ apart. Energies are single points on an interpolated mesh that is three times as fine, extrapolated from 0.15 eV of smearing to none, each with a search for lower electronic and magnetic states at 0.41 Å⁻¹. PBEsol and RPBE take those structures, scaled to their own volumes of the crystal. The smooth cutoff's middle is 360 eV in r²SCAN and 360 eV in the others. Each energy is corrected to zero pressure, by r²SCAN's stress and bulk modulus. The vibrations of the saddle of hop 2 were run separately, in 16 minutes on an H100, and aren't among its listed runs.", "lab_check": "This method missed its lab check. The main method differed from the measured values of 12 energies of vacancies' formation and migration by 12% on average; 5 elements' activation energies of self-diffusion by 3% on average; 5 elements' diffusion coefficients at high temperatures by a factor of 6.9 on average (all too low); 7 tracers' activation energies in compounds by 27% on average (5 too high); and 4 tracers' diffusion coefficients in compounds by a factor of 110 on average (all too low). Those are in Al, Co, Cu, Mo, MoSi2, Ni2Si, Ni3Al, NiAl, TiAl and W, and we found no firm value for Ru, Rh or Ir. Only the compounds' tracers were outside our limits. Compounds were taken as exactly stoichiometric, though a slight excess of one element can move their energies by more than these misses.", "our_tests": "In r²SCAN, in five or six crystals of high symmetry, cells of over twice the size moved 24 single defects' formation energies by 2% on average (0.13 eV at most), and 10 vacancies' barriers by 2% (0.08 eV). One of those cells' 9 searches for an interstitial missed its lowest form, by 0.2 eV. Denser k-points moved such energies by under 1% on average, and prefactors by up to threefold. A second search, on another potential, repeated 20 of 20 defects' barriers, and VASP's single points differed on 13 by under 1% on average (0.04 eV at most). A search can still miss a lower form or route. ", "about": "As this defect travels it carries 1 Si atom the other way. A migration barrier is the highest saddle of the lowest route found on which the defect advances without end, over the lowest form that has the same atoms, which needn't lie on that route. How much it carries depends on its number too, so the activation energy adds its formation energy, with atoms taken from or given to the bulk. That is an effective energy at 300 °C, with the chemical potentials that the bulk's single defects set at the exact composition. Rates are from classical harmonic transition-state theory, with the forms in equilibrium with each other, and are poor for barriers under about 0.15 eV. All methods use r²SCAN's vibrations of all the free atoms, in which any mode under 1.0 THz counts as that, but for a saddle's unstable one. Diffusion is that of a walk on the listed hops. A hop with no prefactor of its own takes that of r²SCAN's limiting one, and a form with no vibrations of its own takes the entropy of r²SCAN's lowest. The walk's count of parallel paths can be threefold off. The temperatures stand for a working chip, an accelerated test and the hottest step in making its wiring, at zero pressure. The current's force isn't calculated here. Lengths are in Å, volumes in Å³, charges in e and moments in μB. Directions have three indices. Bader charges are rough, and are left out where the program found their basins unstable.", "search": {"about": "The potential tried hops of near atoms of either element into an empty site, and of two in a chain where one alone fell back. The defect had to stay within about 5 Å across, with at most three further misplaced atoms or empty sites. It sought no saddle over 7 eV. r²SCAN screened the likely hops by single points, and refined the lowest routes by climbing-image elastic bands.", "on the potential": {"forms": 23, "elastic bands": 55}, "in r²SCAN": {"single points": 9, "relaxations": 3, "elastic bands": 5}}, "effective formation energy of its lowest form, eV": {"r²SCAN": 2.14, "PBEsol": 2.16, "RPBE": 1.98, "spread": "0.18 eV, or 9% of their mean size"}, "supercell": [[0.0, -12.8936, 0.0], [11.1662, -6.4468, 0.0], [0.0, 0.0, 15.3351]], "perfect crystal, in r²SCAN": {"Si": {}, "Ti": {}}, "forms, with energies over each method's lowest": [{"form": 1, "energy, eV": {"r²SCAN": 0.0, "PBEsol": 0.0, "RPBE": 0.0}, "in r²SCAN": {"parts": [{"part": "Si vacancy", "neighbours": {"Ti": "2 at 2.53, 4 at 2.55, 1 at 2.71, 2 at 2.84", "Si": "2 at 3.05"}, "neighbours in the perfect cell": {"Ti": "2 at 2.56, 4 at 2.63, 1 at 2.66, 2 at 2.76", "Si": "2 at 3.02"}}], "structure": {"elements, in order": "Si53Ti90", "positions": [[9.7185, -8.9867, 1.3031], [5.9783, -10.3651, 1.28], [5.1707, -8.969, 3.8338], [8.9186, -10.3742, 3.8345], [10.3405, -12.8934, 1.2612], [0.8022, -6.4466, 8.9708], [9.7193, -8.9874, 6.3623], [5.9785, -10.3648, 6.3874], [5.182, -8.9733, 8.9417], [8.9024, -10.3704, 8.9469], [10.3402, -12.8936, 6.408], [0.8022, -6.4469, 14.0315], [9.7065, -8.971, 11.5011], [5.9858, -10.3667, 11.5014], [5.1817, -8.9736, 14.0599], [8.9021, -10.3703, 14.0561], [10.3618, -12.8936, 11.5017], [8.2554, -6.4467, 3.8337], [5.9781, -15.4226, 1.2801], [2.266, -3.9408, 1.2979], [1.4518, -2.5659, 3.834], [5.1704, -3.9247, 3.8341], [6.651, -6.4469, 1.2801], [8.2512, -6.4468, 8.9367], [5.9784, -15.4223, 6.3873], [2.2664, -3.9406, 6.3689], [1.4575, -2.5252, 8.9465], [5.182, -3.9201, 8.942], [6.6516, -6.447, 6.3871], [8.2509, -6.4469, 14.0658], [5.986, -15.4205, 11.5011], [2.2622, -3.9187, 11.5016], [1.4575, -2.5252, 14.0558], [5.1817, -3.9203, 14.0604], [6.6377, -6.4468, 11.5011], [4.5223, -12.8937, 3.8335], [2.2659, -8.9533, 1.2989], [9.7186, -16.8003, 1.3036], [8.9182, -15.413, 3.834], [1.4522, -10.3275, 3.8338], [2.9134, -12.8938, 1.2817], [4.5244, -12.8936, 8.9405], [2.2661, -8.9532, 6.3691], [9.719, -16.8001, 6.3635], [8.9024, -15.417, 8.9467], [1.4575, -10.3683, 8.9467], [2.9134, -12.8935, 6.3861], [4.5243, -12.8937, 14.0625], [2.2623, -8.9749, 11.5011], [9.7064, -16.8161, 11.5015], [8.9022, -15.417, 14.0561], [1.4574, -10.3686, 14.0561], [2.915, -12.8936, 11.5012], [7.4456, -8.6006, 2.559], [0.0048, -4.2976, 0.0061], [0.0165, -4.3762, 2.5591], [7.4504, -8.5996, 0.005], [9.257, -12.8936, 3.8342], [8.3582, -11.2815, 1.2728], [4.6568, -8.0498, 1.2753], [6.5166, -11.2813, 3.8337], [10.2393, -8.0644, 3.8332], [1.863, -6.4471, 1.1988], [7.4514, -8.5995, 7.6622], [0.0183, -4.3794, 5.1069], [0.005, -4.2974, 7.6612], [7.4458, -8.6004, 5.1082], [9.3085, -12.8936, 8.9453], [8.3586, -11.2813, 6.3948], [4.657, -8.0496, 6.3919], [6.5127, -11.2829, 8.9425], [10.2352, -8.062, 8.9352], [1.8639, -6.4468, 6.4697], [7.4453, -8.5948, 12.7813], [-0.0017, -4.2929, 10.2237], [-0.0021, -4.2929, 12.7795], [7.4451, -8.5948, 10.2211], [9.3085, -12.8936, 14.0581], [8.3742, -11.2822, 11.5013], [4.6519, -8.0594, 11.5009], [6.5125, -11.2829, 14.0602], [10.2351, -8.062, 14.0669], [1.8641, -6.4468, 11.5013], [3.714, -2.1546, 2.557], [7.4507, -4.2943, 0.0051], [7.4455, -4.2931, 2.5591], [3.715, -2.1526, 0.0035], [5.5967, -6.4469, 3.8335], [4.6564, -4.8445, 1.2755], [0.9387, -1.6261, 1.2824], [2.7851, -4.8788, 3.8339], [6.5164, -14.5061, 3.8339], [9.3231, -6.4468, 1.2849], [3.7153, -2.1523, 7.6639], [7.4457, -4.2932, 5.1083], [7.4509, -4.2943, 7.6623], [3.7143, -2.1539, 5.1104], [5.5829, -6.4468, 8.94], [4.6573, -4.844, 6.3922], [0.9392, -1.6262, 6.3858], [2.7902, -4.8327, 8.9405], [6.5127, -14.5044, 8.9426], [9.3241, -6.4469, 6.3823], [3.7217, -2.1478, 12.7797], [7.4454, -4.2989, 10.2211], [7.4451, -4.2989, 12.7814], [3.7214, -2.1479, 10.2228], [5.5826, -6.447, 14.0618], [4.6519, -4.8341, 11.5009], [0.9292, -1.6113, 11.5014], [2.7901, -4.8329, 14.0618], [6.5124, -14.5046, 14.0603], [9.3033, -6.4468, 11.5013], [0.0165, -8.5165, 2.5598], [3.715, -10.7411, 0.0036], [3.7145, -10.7396, 2.5572], [0.005, -8.596, 0.0063], [1.8406, -12.8935, 3.8342], [0.9387, -11.2676, 1.2824], [8.3581, -14.5057, 1.273], [10.2394, -17.7225, 3.8335], [2.7856, -8.0144, 3.8339], [5.5842, -12.8938, 1.2805], [0.0049, -8.5961, 7.6614], [3.7144, -10.7396, 5.1105], [3.7153, -10.7412, 7.6639], [0.0173, -8.5156, 5.1074], [1.8571, -12.8936, 8.945], [0.9389, -11.2675, 6.3857], [8.3584, -14.5059, 6.3951], [10.2352, -17.7252, 8.9358], [2.7902, -8.0607, 8.9405], [5.5842, -12.8935, 6.3872], [-0.0018, -8.6009, 12.7792], [3.7217, -10.7457, 10.2228], [3.7212, -10.746, 12.7797], [-0.0018, -8.6006, 10.2235], [1.8572, -12.8937, 14.0578], [0.9292, -11.2823, 11.5014], [8.3743, -14.505, 11.5013], [10.2351, -17.7255, 14.0671], [2.7901, -8.061, 14.062], [5.5807, -12.8936, 11.5013]]}}}, {"form": 2, "energy, eV": {"r²SCAN": 3.32, "PBEsol": 3.21, "RPBE": 2.99}, "in r²SCAN": {"parts": ["Si vacancy", "Si vacancy", {"part": "Si interstitial", "neighbours": {"Ti": "1 at 2.39, 2 at 2.42, 2 at 2.43, 1 at 2.45"}}], "the parts' distances from each other": [5.05, 3.16, 3.16]}}, {"form": 3, "energy, eV": {"r²SCAN": 3.65, "PBEsol": 3.28, "RPBE": 3.32}, "in r²SCAN": {"parts": ["Si vacancy", {"part": "Si on Ti's site", "site's multiplicity and symmetry": "6, m2m"}, "Ti on Si's site"], "the parts' distances from each other, from an antisite's lattice site": [2.56, 5.05, 2.56]}}], "hops, with energies likewise": [{"hop": 1, "from form": 1, "to form": 1, "moves": ["Si goes 3.07 Å along about ⟨102⟩, from Si's site to Si's site"], "saddle, eV": {"r²SCAN": 2.32, "PBEsol": 2.19, "RPBE": 2.1}, "r²SCAN Vineyard prefactor from form 1, THz": 51.0}, {"hop": 2, "from form": 1, "to form": 3, "moves": ["Ti goes 2.66 Å along about ⟨1-20⟩, from Ti's site to Si's site", "Si goes 2.64 Å along about ⟨2-10⟩, from Si's site to Ti's site"], "saddle, eV": {"r²SCAN": 4.01, "PBEsol": 3.63, "RPBE": 3.65}, "r²SCAN Vineyard prefactor from form 1, THz": 1500.0}, {"hop": 3, "from form": 2, "to form": 3, "moves": ["Ti goes 2.71 Å along about ⟨1-20⟩, from Ti's site to Si's site", "Si goes 2.13 Å along about ⟨111⟩, from off the sites to Ti's site"], "saddle, eV": {"r²SCAN": 4.19, "PBEsol": 4.03, "RPBE": 3.86}, "r²SCAN Vineyard prefactor from form 1, THz": 46.0}], "directions": {"in the basal plane": {"the hops in one period of r²SCAN's route, each in some orientation and sense": [3, 2, 1, 2, 3, 3, 2, 1, 2, 3], "limiting hop": {"r²SCAN": 3, "PBEsol": 3, "RPBE": 3}, "migration barrier, eV": {"r²SCAN": 4.19, "PBEsol": 4.03, "RPBE": 3.86, "spread": "0.33 eV, or 8% of their mean size"}, "activation energy, with its formation, eV": {"r²SCAN": 6.33, "PBEsol": 6.19, "RPBE": 5.84, "spread": "0.49 eV, or 8% of their mean size"}, "r²SCAN migration volume": 9.6, "rates": {"r²SCAN unstable mode, i THz": 2.3, "r²SCAN Vineyard prefactor from form 1, in the fixed cell, THz": 46.0, "prefactor with thermal expansion, as used, THz": 750.0, "log10 of the passages over one such saddle each way, per second, over the number of defects in the lowest form": {"100 °C": {"r²SCAN": -41.7, "PBEsol": -39.6, "RPBE": -37.3, "spread": 4.4}, "300 °C": {"r²SCAN": -21.9, "PBEsol": -20.6, "RPBE": -19.1, "spread": 2.8}, "400 °C": {"r²SCAN": -16.5, "PBEsol": -15.3, "RPBE": -14.0, "spread": 2.5}}}, "log10 of the defect's own diffusion coefficient at 300 °C, in cm²/s": {"r²SCAN": -36.6, "PBEsol": -35.3, "RPBE": -33.7}, "limiting saddle, in r²SCAN": {"moving atoms": [{"element": "Ti", "off the straight line": 0.22, "neighbours": {"Si": "1 at 2.53, 1 at 2.89, 1 at 3.16", "Ti": "1 at 2.55, 1 at 2.65, 2 at 2.67, 1 at 3.14"}, "moment": 0.65}, {"element": "Si", "off the straight line": 0.18, "neighbours": {"Ti": "1 at 2.41, 1 at 2.45, 1 at 2.48, 1 at 2.53, 1 at 2.56, 1 at 2.72", "Si": "1 at 2.75"}}], "structure": {"elements, in order": "Si53Ti90", "positions": [[9.717, -9.0135, 1.3149], [5.9929, -10.3744, 1.2756], [3.5841, -6.939, 4.972], [8.9261, -10.4005, 3.8172], [10.396, -12.9226, 1.3441], [0.7918, -6.4431, 9.0306], [9.7257, -8.995, 6.3653], [6.0227, -10.4057, 6.3553], [5.1953, -8.9812, 9.0981], [8.9025, -10.3833, 8.951], [10.3325, -12.9071, 6.3993], [0.7957, -6.4532, 13.9584], [9.7112, -8.9733, 11.522], [5.9844, -10.3675, 11.4775], [5.1797, -8.9758, 14.0707], [8.904, -10.3857, 14.0541], [10.37, -12.8968, 11.5073], [8.2616, -6.4817, 3.8447], [5.9891, -15.4223, 1.297], [2.2801, -3.8875, 1.2197], [1.4526, -2.5308, 3.856], [5.1958, -3.923, 3.8083], [6.6223, -6.469, 1.2718], [8.2611, -6.4537, 8.9312], [5.976, -15.4458, 6.395], [2.2622, -3.8986, 6.3815], [1.4602, -2.5231, 8.9376], [5.1773, -3.9204, 8.9248], [6.6761, -6.4695, 6.3922], [8.2403, -6.4601, 14.0484], [5.9836, -15.4205, 11.5068], [2.2645, -3.9118, 11.488], [1.4619, -2.5284, 14.084], [5.1765, -3.9092, 14.0263], [6.6414, -6.4556, 11.5285], [4.5027, -12.8595, 3.8509], [2.2202, -8.9155, 1.3797], [9.6807, -16.8702, 1.1674], [8.85, -15.4313, 3.9002], [1.4698, -10.2825, 3.8004], [2.9118, -12.8768, 1.2939], [4.5291, -12.8825, 8.9312], [2.2784, -8.8866, 6.4017], [9.7092, -16.8211, 6.3833], [8.8998, -15.4304, 8.9589], [1.4725, -10.3595, 8.9166], [2.9371, -12.8536, 6.3399], [4.5287, -12.8823, 14.0585], [2.2596, -8.9856, 11.5267], [9.7006, -16.8309, 11.4787], [8.8964, -15.4384, 14.075], [1.4568, -10.3796, 14.0298], [2.9136, -12.8942, 11.5034], [7.4187, -8.6337, 2.5583], [-0.0022, -4.327, -0.006], [0.0643, -4.3675, 2.5569], [7.4569, -8.6071, 0.0093], [9.3328, -12.9282, 3.8452], [8.3786, -11.3259, 1.2617], [4.635, -8.0578, 1.2107], [6.5474, -11.3236, 3.8187], [10.2399, -8.0841, 3.8346], [1.9047, -6.3859, 1.0042], [7.4563, -8.6138, 7.6763], [0.0291, -4.3946, 5.0932], [0.0024, -4.3076, 7.6707], [7.4306, -8.6433, 5.1099], [9.2936, -12.9042, 8.9537], [8.3853, -11.3078, 6.397], [4.7605, -8.1182, 6.7164], [6.5122, -11.2755, 8.9245], [10.2363, -8.0723, 8.9419], [1.7836, -6.3893, 6.5838], [7.4402, -8.6139, 12.7908], [-0.009, -4.2825, 10.2322], [0.0027, -4.2854, 12.776], [7.4784, -8.5914, 10.2419], [9.3065, -12.9106, 14.0747], [8.374, -11.2917, 11.5051], [4.6461, -8.0594, 11.5512], [6.5118, -11.2805, 14.0627], [10.2321, -8.0724, 14.0798], [1.8769, -6.4501, 11.4968], [3.7171, -2.1378, 2.5527], [7.4105, -4.3189, -0.0158], [7.4709, -4.3148, 2.5458], [3.7393, -2.1237, -0.0068], [5.6628, -6.4398, 3.7675], [4.6657, -4.8181, 1.2363], [0.9258, -1.5994, 1.2855], [2.7996, -4.8077, 3.7828], [6.4912, -14.4845, 3.8338], [9.2981, -6.4872, 1.2742], [3.7165, -2.1316, 7.6584], [7.4329, -4.3287, 5.1172], [7.4517, -4.3086, 7.6736], [3.7328, -2.1524, 5.1023], [5.5957, -6.4499, 8.9868], [4.6451, -4.8771, 6.3873], [0.9379, -1.5871, 6.3917], [2.7874, -4.8336, 8.9642], [6.5151, -14.501, 8.9512], [9.3386, -6.4608, 6.3906], [3.7134, -2.1382, 12.7727], [7.4338, -4.3115, 10.2239], [7.4489, -4.3, 12.7711], [3.7266, -2.1398, 10.2152], [5.5642, -6.4443, 14.0672], [4.6534, -4.8359, 11.4854], [0.9284, -1.6052, 11.5055], [2.7913, -4.8338, 14.02], [6.5167, -14.4973, 14.0608], [9.3052, -6.4561, 11.4966], [-0.1892, -8.722, 2.4999], [3.6971, -10.7257, 0.0259], [3.7529, -10.7187, 2.5363], [0.015, -8.5937, -0.0409], [1.8356, -12.8698, 3.8275], [0.9268, -11.2659, 1.2724], [8.3683, -14.5102, 1.2796], [10.25, -17.7484, 3.8132], [1.5126, -7.129, 3.5405], [5.5874, -12.9007, 1.2755], [0.0075, -8.5886, 7.6896], [3.7723, -10.6414, 5.0877], [3.7411, -10.7042, 7.6433], [-0.0473, -8.5674, 5.1293], [1.8648, -12.8873, 8.9275], [0.9671, -11.2158, 6.3574], [8.3512, -14.5084, 6.4168], [10.2502, -17.7361, 8.9367], [2.7995, -8.0469, 9.0069], [5.5997, -12.9171, 6.3925], [-0.0211, -8.6223, 12.7675], [3.703, -10.7627, 10.2321], [3.7319, -10.7477, 12.7886], [0.0019, -8.616, 10.2344], [1.8647, -12.8982, 14.0602], [0.9274, -11.2916, 11.4828], [8.3753, -14.51, 11.5075], [10.2358, -17.7529, 14.0181], [2.7843, -8.068, 14.0569], [5.583, -12.8935, 11.4967]]}}}, "along c": {"the hops in one period of r²SCAN's route, each in some orientation and sense": [1, 1], "limiting hop": {"r²SCAN": 1, "PBEsol": 1, "RPBE": 1}, "migration barrier, eV": {"r²SCAN": 2.32, "PBEsol": 2.19, "RPBE": 2.1, "spread": "0.22 eV, or 10% of their mean size"}, "activation energy, with its formation, eV": {"r²SCAN": 4.46, "PBEsol": 4.35, "RPBE": 4.08, "spread": "0.38 eV, or 9% of their mean size"}, "r²SCAN migration volume": 1.8, "rates": {"r²SCAN unstable mode, i THz": 5.4, "r²SCAN Vineyard prefactor from form 1, in the fixed cell, THz": 51.0, "prefactor with thermal expansion, as used, THz": 86.0, "log10 of the passages over one such saddle each way, per second, over the number of defects in the lowest form": {"100 °C": {"r²SCAN": -17.4, "PBEsol": -15.6, "RPBE": -14.4, "spread": 3.0}, "300 °C": {"r²SCAN": -6.4, "PBEsol": -5.3, "RPBE": -4.5, "spread": 1.9}, "400 °C": {"r²SCAN": -3.4, "PBEsol": -2.4, "RPBE": -1.7, "spread": 1.7}}}, "log10 of the defect's own diffusion coefficient at 300 °C, in cm²/s": {"r²SCAN": -21.6, "PBEsol": -20.5, "RPBE": -19.7}, "limiting saddle, in r²SCAN": {"moving atoms": [{"element": "Si", "off the straight line": 0.0, "neighbours": {"Ti": "2 at 2.41, 2 at 2.53"}}], "structure": {"elements, in order": "Si53Ti90", "positions": [[9.6839, -8.9775, 1.1747], [6.0084, -10.3825, 1.276], [5.1578, -8.9579, 3.8358], [8.8974, -10.3477, 3.905], [11.1662, -12.8936, 2.5558], [0.7993, -6.4468, 8.9555], [9.7267, -8.9965, 6.3246], [5.9862, -10.3599, 6.3988], [5.1841, -8.9742, 8.9446], [8.909, -10.3705, 8.9603], [10.3447, -12.8936, 6.4482], [0.8215, -6.4468, 13.9984], [9.7105, -8.9727, 11.4878], [5.9822, -10.3662, 11.5022], [5.18, -8.9805, 14.048], [8.9084, -10.3765, 14.116], [10.3669, -12.8936, 11.4914], [8.2455, -6.4468, 3.8018], [6.0084, -15.4047, 1.2759], [2.2688, -3.9009, 1.2068], [1.4823, -2.5307, 3.937], [5.1578, -3.9357, 3.8358], [6.6321, -6.4468, 1.3029], [8.2531, -6.4468, 8.9226], [5.9862, -15.4273, 6.3988], [2.2577, -3.9298, 6.3308], [1.4557, -2.526, 8.959], [5.1841, -3.9194, 8.9447], [6.6441, -6.4468, 6.415], [8.2351, -6.4468, 14.0264], [5.9822, -15.421, 11.5021], [2.2572, -3.9237, 11.4866], [1.4395, -2.5497, 14.1223], [5.18, -3.9131, 14.048], [6.6397, -6.4468, 11.5207], [4.534, -12.8936, 3.8089], [2.2688, -8.9928, 1.2068], [9.6838, -16.8098, 1.1746], [8.8973, -15.4395, 3.905], [1.4823, -10.3629, 3.937], [2.9206, -12.8936, 1.31], [4.5265, -12.8936, 8.9261], [2.2577, -8.9639, 6.3307], [9.7267, -16.7906, 6.3245], [8.909, -15.4166, 8.9602], [1.4557, -10.3677, 8.959], [2.9311, -12.8936, 6.4204], [4.5221, -12.8936, 14.0318], [2.2572, -8.9698, 11.4865], [9.7106, -16.8145, 11.4878], [8.9085, -15.4107, 14.116], [1.4395, -10.3439, 14.1223], [2.9132, -12.8936, 11.5242], [7.4588, -8.612, 2.5552], [-0.044, -4.4862, 0.0707], [0.0, -4.036, 2.5558], [7.4239, -8.5851, -0.0066], [9.0844, -12.8936, 4.0], [8.4217, -11.3354, 1.3152], [4.6633, -8.079, 1.2803], [6.5029, -11.2615, 3.8315], [10.2448, -8.0355, 3.8066], [2.0819, -6.4468, 1.1116], [7.4611, -8.6033, 7.6659], [0.0441, -4.4862, 5.041], [0.0132, -4.2923, 7.6486], [7.4296, -8.5714, 5.1126], [9.3117, -12.8936, 8.9595], [8.366, -11.2761, 6.4242], [4.6537, -8.0538, 6.3947], [6.5167, -11.2826, 8.9491], [10.2363, -8.0623, 8.9296], [1.9176, -6.4468, 6.4941], [7.4515, -8.6099, 12.7769], [0.0, -4.2968, 10.2234], [-0.0132, -4.2922, 12.7982], [7.4457, -8.5888, 10.221], [9.2486, -12.8936, 13.9528], [8.377, -11.2788, 11.5179], [4.6495, -8.0578, 11.4977], [6.5125, -11.2866, 14.0522], [10.2217, -8.0595, 14.0265], [1.8545, -6.4468, 11.4873], [3.7075, -2.1652, 2.5566], [7.4239, -4.3085, -0.0066], [7.4588, -4.2816, 2.5551], [3.7366, -2.1246, -0.0009], [5.5815, -6.4468, 3.8389], [4.6633, -4.8146, 1.2803], [0.9214, -1.5888, 1.3051], [2.7445, -4.8886, 3.7965], [6.5028, -14.5257, 3.8314], [9.2987, -6.4468, 1.2366], [3.7148, -2.1631, 7.6699], [7.4297, -4.3222, 5.1126], [7.4611, -4.2903, 7.6659], [3.7422, -2.1383, 5.1183], [5.5793, -6.4468, 8.9524], [4.6537, -4.8398, 6.3947], [0.9445, -1.6128, 6.4203], [2.7892, -4.832, 8.9289], [6.5167, -14.5046, 8.9491], [9.3211, -6.4468, 6.3658], [3.7052, -2.1566, 12.7809], [7.4458, -4.3048, 10.221], [7.4515, -4.2837, 12.7768], [3.7205, -2.142, 10.2258], [5.5553, -6.4468, 14.0752], [4.6495, -4.8358, 11.4977], [0.9299, -1.6155, 11.5172], [2.8002, -4.8293, 14.0226], [6.5125, -14.5006, 14.0521], [9.3092, -6.4468, 11.4828], [-0.0001, -8.8578, 2.5558], [3.7366, -10.769, -0.0009], [3.7075, -10.7284, 2.5566], [-0.0441, -8.4074, 0.0707], [1.8675, -12.8936, 3.8752], [0.9214, -11.3049, 1.3051], [8.4217, -14.4519, 1.3152], [10.2448, -17.7517, 3.8067], [2.7444, -8.005, 3.7964], [5.5846, -12.8936, 1.2728], [0.0132, -8.6013, 7.6486], [3.7422, -10.7553, 5.1183], [3.7147, -10.7305, 7.6699], [0.0441, -8.4074, 5.0409], [1.857, -12.8936, 8.964], [0.9445, -11.2809, 6.4203], [8.366, -14.5111, 6.4242], [10.2363, -17.7249, 8.9296], [2.7892, -8.0616, 8.9289], [5.6108, -12.8936, 6.3716], [-0.0132, -8.6014, 12.7982], [3.7205, -10.7516, 10.2258], [3.7051, -10.737, 12.7809], [0.0, -8.5968, 10.2234], [1.8452, -12.8936, 14.081], [0.9299, -11.2781, 11.5172], [8.377, -14.5084, 11.5179], [10.2218, -17.7277, 14.0265], [2.8002, -8.0643, 14.0225], [5.5869, -12.8936, 11.4944]]}}}}, "for reference, copper's vacancy, calculated alike": {"migration barrier, eV": {"r²SCAN": 0.81, "PBEsol": 0.82, "RPBE": 0.69}, "activation energy, with its formation, eV": {"r²SCAN": 1.96, "PBEsol": 2.07, "RPBE": 1.68}}, "doubts": ["Some of these results are doubtful; see the notes after them."], "notes_on_the_results": {"doubts": ["The potential's search left paths untried or unsettled that might be lower in the basal plane.", "The search found other magnetic states, lower by up to 0.07 eV in r²SCAN. Their energies are used, but their structures weren't relaxed again. r²SCAN tends to overstate metals' magnetism."]}, "run_times": ["r²SCAN relaxation of the crystal, and its stresses in each functional, in our DFT code (16 atoms): 143 s on 16 vCPUs (AMD EPYC).", "r²SCAN relaxation in our DFT code, 2 runs (143 to 144 atoms): 18 to 102 s each on 16 vCPUs (AMD EPYC).", "r²SCAN single point, with a search for lower electronic states, in our DFT code (144 atoms): 636 s on 16 vCPUs (AMD EPYC).", "PBEsol single point, with a search for lower electronic states, in our DFT code (144 atoms): 350 s on 16 vCPUs (AMD EPYC).", "RPBE single point, with a search for lower electronic states, in our DFT code (144 atoms): 393 s on 16 vCPUs (AMD EPYC).", "r²SCAN vibrations in our DFT code, 5 runs (143 to 144 atoms): 18 to 1,387 s each on one H200.", "search for forms and paths on a learned potential (143 atoms): 1,921 s on 16 vCPUs (AMD EPYC).", "r²SCAN single points on proposed structures in our DFT code, 2 runs (143 atoms): 231 to 418 s each on 16 vCPUs (AMD EPYC).", "r²SCAN climbing-image elastic band in our DFT code, 5 runs (143 atoms): 34 to 59 s each on one H200.", "r²SCAN relaxation in our DFT code, 2 runs (143 atoms): 10 to 12 s each on one H200.", "r²SCAN single point, with a search for lower electronic states, in our DFT code, 6 runs (143 atoms): 31 to 86 s each on one H200.", "PBEsol single point, with a search for lower electronic states, in our DFT code, 6 runs (143 atoms): 16 to 30 s each on one H200.", "RPBE single point, with a search for lower electronic states, in our DFT code, 6 runs (143 atoms): 18 to 26 s each on one H200."]}